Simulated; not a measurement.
{"series": "Grain boundaries in TaN (WC type): twins by 180° on planes through [0001]", "what_changes": "twice the plane's angle to (11-20)", "about": "These values are gathered from the members' own records, and the series may have further members that aren't given here. A pair of members is compared in the methods that have both. The methods disagree on it if two put it in opposite orders, each by more than any stated margin, and it's otherwise too close to tell if one is within that margin. Signs are counted likewise. A percentage is null where the mean size is within the margin. Agreement between methods doesn't show that they're right.", "quantities": [{"quantity": "the boundary's energy, in J/m²", "methods_and_checks": [{"for": ["9.4°, Σ37 (43-70) twin boundary", "13.2°, Σ19 (32-50) twin boundary", "21.8°, Σ7 (21-30) twin boundary", "32.2°, Σ13 (31-40) twin boundary", "42.1°, Σ31 (51-60) twin boundary"], "about": "DFT at 0 K in the DFT code, on the lowest form that a search with potentials found, but for any that was set aside. r²SCAN relaxed it, and PBEsol and RPBE are single points, scaled to their own bulk volumes. The boundary has the crystal's own composition. The parted faces keep the boundary's repeat, with no larger reconstruction, and may keep part of the boundary. A larger repeat or a further search may find a weaker cut. Our energies of conducting compounds' boundaries have no lab check, as we found no usable measurement."}, {"for": ["38.2°, Σ7 (41-50) twin boundary"], "about": "DFT at 0 K in the DFT code, on the lowest form that a search with potentials found, but for any that was set aside. r²SCAN relaxed it, and PBEsol and RPBE are single points, scaled to their own bulk volumes. The boundary has the crystal's own composition. The parted faces keep the boundary's repeat, or a small multiple of it, with no larger reconstruction, and may keep part of the boundary. A larger repeat or a further search may find a weaker cut. Our energies of conducting compounds' boundaries have no lab check, as we found no usable measurement."}], "members": [{"member": "9.4°, Σ37 (43-70) twin boundary", "note": "On average its cut runs about 3 Å to one side of the boundary's plane, so one face may keep most or all of the boundary.", "r²SCAN": 2.202, "PBEsol": 2.179, "RPBE": 1.883}, {"member": "13.2°, Σ19 (32-50) twin boundary", "note": "Few or none of the search's random starts led straight to this form, so a lower one may well exist. On average its cut runs about 3 Å to one side of the boundary's plane, so one face may keep most or all of the boundary.", "r²SCAN": 2.168, "PBEsol": 2.167, "RPBE": 1.833}, {"member": "21.8°, Σ7 (21-30) twin boundary", "note": "Few or none of the search's random starts led straight to this form, so a lower one may well exist. ", "r²SCAN": 2.008, "PBEsol": 2.122, "RPBE": 1.571}, {"member": "32.2°, Σ13 (31-40) twin boundary", "note": "Few or none of the search's random starts led straight to this form, so a lower one may well exist.", "r²SCAN": 2.089, "PBEsol": 2.083, "RPBE": 1.715}, {"member": "38.2°, Σ7 (41-50) twin boundary", "note": "Few or none of the search's random starts led straight to this form, so a lower one may well exist.", "r²SCAN": 2.316, "PBEsol": 2.301, "RPBE": 1.953}, {"member": "42.1°, Σ31 (51-60) twin boundary", "note": "Few or none of the search's random starts led straight to this form, so a lower one may well exist. On average its cut runs about 2 Å to one side of the boundary's plane, so one face may keep most or all of the boundary.", "r²SCAN": 2.55, "PBEsol": 2.525, "RPBE": 2.169}], "agreement": {"margin": 0.02, "all methods": {"on_each_member's_sign": {"agree": 6, "disagree": 0}, "on_each_pair's_order": {"agree": 13, "disagree": 1, "too_close_to_tell": 1}}, "PBEsol against r²SCAN": {"on_each_member's_sign": {"agree": 6, "disagree": 0}, "on_each_pair's_order": {"agree": 13, "disagree": 1, "too_close_to_tell": 1}, "mean_difference": 0.00733, "mean_absolute_difference_as_percent_of_the_mean_size": 1.4, "mean_absolute_difference_in_changes_between_members_as_percent_of_their_mean_size": 22.5}, "RPBE against r²SCAN": {"on_each_member's_sign": {"agree": 6, "disagree": 0}, "on_each_pair's_order": {"agree": 15, "disagree": 0}, "mean_difference": -0.368, "mean_absolute_difference_as_percent_of_the_mean_size": 16.6, "mean_absolute_difference_in_changes_between_members_as_percent_of_their_mean_size": 21.6}}}, {"quantity": "the work of separation, in J/m²", "methods_and_checks": [{"for": ["9.4°, Σ37 (43-70) twin boundary", "13.2°, Σ19 (32-50) twin boundary", "21.8°, Σ7 (21-30) twin boundary", "32.2°, Σ13 (31-40) twin boundary", "42.1°, Σ31 (51-60) twin boundary"], "about": "DFT at 0 K in the DFT code, on the lowest form that a search with potentials found, but for any that was set aside. r²SCAN relaxed it, and PBEsol and RPBE are single points, scaled to their own bulk volumes. The boundary has the crystal's own composition. The parted faces keep the boundary's repeat, with no larger reconstruction, and may keep part of the boundary. A larger repeat or a further search may find a weaker cut. Our energies of conducting compounds' boundaries have no lab check, as we found no usable measurement."}, {"for": ["38.2°, Σ7 (41-50) twin boundary"], "about": "DFT at 0 K in the DFT code, on the lowest form that a search with potentials found, but for any that was set aside. r²SCAN relaxed it, and PBEsol and RPBE are single points, scaled to their own bulk volumes. The boundary has the crystal's own composition. The parted faces keep the boundary's repeat, or a small multiple of it, with no larger reconstruction, and may keep part of the boundary. A larger repeat or a further search may find a weaker cut. Our energies of conducting compounds' boundaries have no lab check, as we found no usable measurement."}], "members": [{"member": "9.4°, Σ37 (43-70) twin boundary", "note": "On average its cut runs about 3 Å to one side of the boundary's plane, so one face may keep most or all of the boundary.", "r²SCAN": 4.49, "PBEsol": 4.68, "RPBE": 3.52}, {"member": "13.2°, Σ19 (32-50) twin boundary", "note": "Few or none of the search's random starts led straight to this form, so a lower one may well exist. On average its cut runs about 3 Å to one side of the boundary's plane, so one face may keep most or all of the boundary.", "r²SCAN": 3.97, "PBEsol": 4.14, "RPBE": 2.98}, {"member": "21.8°, Σ7 (21-30) twin boundary", "note": "Few or none of the search's random starts led straight to this form, so a lower one may well exist. ", "r²SCAN": 4.87, "PBEsol": 5.13, "RPBE": 4.1}, {"member": "32.2°, Σ13 (31-40) twin boundary", "note": "Few or none of the search's random starts led straight to this form, so a lower one may well exist.", "r²SCAN": 4.46, "PBEsol": 4.67, "RPBE": 3.67}, {"member": "38.2°, Σ7 (41-50) twin boundary", "note": "Few or none of the search's random starts led straight to this form, so a lower one may well exist.", "r²SCAN": 3.61, "PBEsol": 3.82, "RPBE": 2.62}, {"member": "42.1°, Σ31 (51-60) twin boundary", "note": "Few or none of the search's random starts led straight to this form, so a lower one may well exist. On average its cut runs about 2 Å to one side of the boundary's plane, so one face may keep most or all of the boundary.", "r²SCAN": 3.74, "PBEsol": 3.92, "RPBE": 2.94}], "agreement": {"margin": 0.04, "all methods": {"on_each_member's_sign": {"agree": 6, "disagree": 0}, "on_each_pair's_order": {"agree": 13, "disagree": 0, "too_close_to_tell": 2}}, "PBEsol against r²SCAN": {"on_each_member's_sign": {"agree": 6, "disagree": 0}, "on_each_pair's_order": {"agree": 14, "disagree": 0, "too_close_to_tell": 1}, "mean_difference": 0.203, "mean_absolute_difference_as_percent_of_the_mean_size": 4.9, "mean_absolute_difference_in_changes_between_members_as_percent_of_their_mean_size": 6.2}, "RPBE against r²SCAN": {"on_each_member's_sign": {"agree": 6, "disagree": 0}, "on_each_pair's_order": {"agree": 13, "disagree": 0, "too_close_to_tell": 2}, "mean_difference": -0.885, "mean_absolute_difference_as_percent_of_the_mean_size": 21.1, "mean_absolute_difference_in_changes_between_members_as_percent_of_their_mean_size": 20.7}}}, {"quantity": "the excess volume, in Å³/Å²", "methods_and_checks": [{"for": ["9.4°, Σ37 (43-70) twin boundary", "13.2°, Σ19 (32-50) twin boundary", "21.8°, Σ7 (21-30) twin boundary", "32.2°, Σ13 (31-40) twin boundary", "42.1°, Σ31 (51-60) twin boundary"], "about": "DFT at 0 K in the DFT code, on the lowest form that a search with potentials found, but for any that was set aside. r²SCAN relaxed it, and PBEsol and RPBE are single points, scaled to their own bulk volumes. The boundary has the crystal's own composition. The parted faces keep the boundary's repeat, with no larger reconstruction, and may keep part of the boundary. A larger repeat or a further search may find a weaker cut. Our energies of conducting compounds' boundaries have no lab check, as we found no usable measurement."}, {"for": ["38.2°, Σ7 (41-50) twin boundary"], "about": "DFT at 0 K in the DFT code, on the lowest form that a search with potentials found, but for any that was set aside. r²SCAN relaxed it, and PBEsol and RPBE are single points, scaled to their own bulk volumes. The boundary has the crystal's own composition. The parted faces keep the boundary's repeat, or a small multiple of it, with no larger reconstruction, and may keep part of the boundary. A larger repeat or a further search may find a weaker cut. Our energies of conducting compounds' boundaries have no lab check, as we found no usable measurement."}], "members": [{"member": "9.4°, Σ37 (43-70) twin boundary", "note": "On average its cut runs about 3 Å to one side of the boundary's plane, so one face may keep most or all of the boundary.", "r²SCAN": 0.18}, {"member": "13.2°, Σ19 (32-50) twin boundary", "note": "Few or none of the search's random starts led straight to this form, so a lower one may well exist. On average its cut runs about 3 Å to one side of the boundary's plane, so one face may keep most or all of the boundary.", "r²SCAN": 0.21}, {"member": "21.8°, Σ7 (21-30) twin boundary", "note": "Few or none of the search's random starts led straight to this form, so a lower one may well exist. ", "r²SCAN": 0.55}, {"member": "32.2°, Σ13 (31-40) twin boundary", "note": "Few or none of the search's random starts led straight to this form, so a lower one may well exist.", "r²SCAN": 0.3}, {"member": "38.2°, Σ7 (41-50) twin boundary", "note": "Few or none of the search's random starts led straight to this form, so a lower one may well exist.", "r²SCAN": 0.27}, {"member": "42.1°, Σ31 (51-60) twin boundary", "note": "Few or none of the search's random starts led straight to this form, so a lower one may well exist. On average its cut runs about 2 Å to one side of the boundary's plane, so one face may keep most or all of the boundary.", "r²SCAN": 0.38}]}]}